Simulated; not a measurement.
{"formula": "Sr2YAsO6", "space_group": "Fm-3m", "property": "effective masses", "method": {"name": "r²SCAN without spin–orbit coupling or phonons, as the bare bands' conductivity masses, averaged over each edge's carriers at 300 K", "program": "The DFT code and BoltzTraP2 26.3.1", "known_error": "In our tests against HSE06 with spin–orbit coupling, r²SCAN's mean masses were 8% off for the electrons of 12 semiconductors and 13% off for the holes of nine, which were mostly too light."}, "notes": ["The distance to the next band is the least at one k-point, among the states within 0.1 eV of the edge.", "The remaining notes are on the crystal's structure and ground state.", "The gap in r²SCAN is typically 20 to 30% too narrow, by our tests."], "caution": "Some of these results are doubtful; see the notes after them.", "values": {"electron_mass_mₑ": 0.52, "electron_density_of_states_mass_mₑ": 1.1, "effective_density_of_conduction_states_at_300_K_per_cm3": 2.8e+19, "conduction_bottom_at": "X", "distance_to_the_next_conduction_band_eV": 0.89, "hole_mass_mₑ": 2.1, "hole_density_of_states_mass_mₑ": 5.9, "effective_density_of_valence_states_at_300_K_per_cm3": 3.6e+20, "valence_top_at": "Γ", "distance_to_the_next_valence_band_eV": 0.0}, "structure": {"cell": {"a": 8.038}, "sites": [["Sr", "8c", 0.25, 0.25, 0.25], ["Y", "4a", 0, 0, 0], ["As", "4b", 0.5, 0.5, 0.5], ["O", "24e", 0.2719, 0, 0]], "relaxed_in": "r²SCAN", "starting_structure": "a guess, made by putting other elements into a known structure and scaling its cell"}, "ground_state": {"method": "r²SCAN", "program": "dft", "energy_above_hull_meV_per_atom": 67, "magnetic_order": "none"}, "notes_on_the_results": {"notes": ["Three bands meet at the valence top, to within 5 meV.", "HSE06 puts the conduction bottom at Γ, so the electrons' masses may differ from these."]}, "run_times": {"this_property": ["r²SCAN single point with band energies, 2 runs (10 atoms, 4×4×4 k-mesh): 6 s (bands at 22 k-points) and 12 s (bands at 122 k-points) on 4 vCPUs (AMD EPYC).", "r²SCAN single point with band energies, 3 runs (10 atoms, 4×4×4 k-mesh): from 5 s (bands at 194 k-points) to 8 s (bands at 320 k-points) on 16 vCPUs (AMD EPYC), summing to 20 s.", "BoltzTraP2, band interpolation and Boltzmann transport (10 atoms, 4 bands, 310 irreducible k-points): 5 s on 4 vCPUs (AMD EPYC).", "Together these used 6.9 vCPU-minutes."]}}